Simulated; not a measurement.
{"reaction": "SiH2F2 + SiH4 → SiH3F + SiH3F", "what": "Exchange of ligands in the gas: F on Si changes places with H on the Si of SiH4.", "about": "One reaction of two uncharged molecules in the gas. The first is a precursor for atomic layer or chemical vapour deposition, a fragment of one or the product of its earlier exchanges, and the other a co-reactant, etchant, by-product or radical that it may meet. Such reactions run where doses overlap, and are only analogues of those on a surface. The reaction was listed by rule, so the same pair may react faster in another way, and its molecules may never have been made. Each is taken as a monomer, though some, such as BH3 and many of Al's, dimerise. Formulas show which atoms are joined, and no multiple bonds.", "method": {"program": "PySCF 2.15.1, in Gaussian basis sets with density fitting. Elements beyond Kr have scalar-relativistic core potentials, and lighter ones no relativity.", "search": "The learned potential OrbMol-v2 searched each molecule's shapes, conformers and spins. It sought the path from random guesses with the bonds half made, and by drawing the free molecules together, and followed each saddle down on both sides. Isomers of one complex are taken to interconvert freely.", "structures": "The lowest few forms of each molecule and the lowest path's saddles were relaxed in ωB97X-D3(BJ), in def2-TZVP with def2-SVP on C and H. So were that path's intermediates, and the reactants' complex and the deepest one where the potential binds them by over 34 kJ/mol, in one whole spin. That functional also gave the harmonic vibrations (by finite differences), the dipoles, the Mayer bond orders and the Hirshfeld charges, whose free atoms are spherical, spin-restricted Hartree–Fock ones.", "energies": "Single points on those structures in def2-TZVPD, with no counterpoise correction. ωB97M-V is the main method, and each molecule has the spin that is lowest in it. Open shells are unrestricted, and so is a singlet saddle, pair's complex or molecule with a partly filled d shell, where ωB97X-D3(BJ) finds that lower. Those states were tested for stability only in that functional, from which the others start. The d⁰ molecules of Cr, Ru and Os were tested too, unless a doubt says otherwise, but are taken as open shells only where all four functionals prefer that by 8 kJ/mol or more, since exact exchange favours it. Other singlet molecules are restricted and untested. r²SCAN has no exact exchange, and usually puts barriers too low. Spin–orbit coupling is left out, but for the levels of free O, OH and halogen atoms, which are from separate first-order PBE0 runs in our DFT code.", "CCSD(T)": "On restricted Hartree–Fock orbitals with a frozen core, in def2-TZVPP, plus MP2's change on going to def2-QZVPP. It isn't extrapolated to a complete basis. Transition metals' outer s and p shells, and the d shells of Ga to Br and In to I, are correlated in these valence bases with no counterpoise correction, which overbinds their saddles and complexes (by up to 26 kJ/mol, or 39%, in a few tests in MP2).", "thermal_terms": "Ideal gases at 1 bar, of rigid rotors with unscaled harmonic vibrations, each in one conformer. The entropy of modes under about 100 cm⁻¹ is damped by Grimme's formula. All the methods share these terms.", "rates": "Transition-state theory from the free reactants over each saddle, with Eckart's tunnelling. That is in series with their meeting, as hard spheres 5 Å across, and with the products' parting, by detailed balance with such a meeting (or for a single product, with its falling apart at kT/h). They're forward rates, in the limit of high pressure, with any complex in a steady state. An error of 10 kJ/mol changes one eightfold at 300 °C. The shared entropies' error can be tenfold too, and isn't in the spread."}, "known_errors": ["Against measurements on small molecules, ωB97M-V missed three of our five marks. Its reaction enthalpies are off by 7 kJ/mol on average (8%) in 27 cases with no transition metal, which passed, and by 20 (24%) in 14 with one, which missed. Its 16 rates of abstraction are off threefold on average, which passed. Its 12 other rates are off twentyfold, and their changes between like cases by 106%, which missed. The worst are its only two of transition metals: Ti(NMe2)4 with NH3 is ten million times too slow, for no known reason, and Fe(CO)4 with H2, which changes spin, 20,000 times too fast. Its 20 activation energies are off by 7 kJ/mol (42%), which missed. In that order CCSD(T), which lacks that Ti case, is off by 6%, 16%, elevenfold, eightfold and 21%. Four more cases have no calculated rate. Nearly all the rates are of silanes and germanes, and none is of Mo, W, Ru, Rh or Ir, nor of an exchange between centres, a silylation, an addition to an oxo or a transfer of O.", "In 47 random cases with a rate, most of them small, a separate search from other random starts gave one over ten times higher in 1 (2%), by 300,000 times, and over ten times lower in 2.", "DFT refines only the potential's lowest saddle for a stage, unless that fails. "], "molecules": {"SiH2F2": {"spin": "singlet", "reacting_bonds": ["Si–F 1.59 Å, order 1.12"], "charges_e": ["Si +0.53"], "dipole_D": 1.51, "symmetry_number": 2}, "SiH4": {"spin": "singlet", "reacting_bonds": ["Si–H 1.48 Å, order 0.96"], "charges_e": ["Si +0.29"], "dipole_D": 0.0, "symmetry_number": 12}, "SiH3F": {"spin": "singlet", "reacting_bonds": ["Si–H 1.48 Å, order 0.95", "Si–F 1.61 Å, order 1.06"], "charges_e": ["Si +0.43"], "dipole_D": 1.32, "symmetry_number": 3}}, "reaction_enthalpy_at_298_K_kJ_mol": {"ωB97M-V": 27.4, "PW6B95-D3(BJ)": 27.1, "PBE0-D3(BJ)": 27.7, "r²SCAN-D4": 29.3, "CCSD(T)": 27.9, "range": "2.2 kJ/mol, 8% of their mean size", "signs": "agree"}, "of_which_zero_point_kJ_mol": 1.7, "reaction_entropy_at_298_K_J_mol_K": 9.8, "ωB97M-V_reaction_free_energy_at_1_bar_kJ_mol": {"100 °C": 23.7, "200 °C": 22.8, "300 °C": 21.9, "400 °C": 21.1}, "paths": [{"whole_spin": "singlet", "tries": 192, "path": "The lowest found. A lower one may exist.", "stages": [{"saddle_between": "the reactants' complex and the products' complex, by descents in DFT", "imaginary_mode_cm-1": "223i", "enthalpy_over_the_free_reactants_at_298_K_kJ_mol": {"ωB97M-V": 161.9, "PW6B95-D3(BJ)": 154.3, "PBE0-D3(BJ)": 155.1, "r²SCAN-D4": 157.1, "CCSD(T)": 176.4, "range": "22.1 kJ/mol, 14% of their mean size", "signs": "agree"}, "of_which_zero_point_kJ_mol": 8.0, "entropy_at_298_K_J_mol_K": -135.3, "parting": ["Si–F 1.86 Å, order 0.55", "Si–H 1.64 Å, order 0.49"], "forming": ["Si–H 1.63 Å, order 0.47", "Si–F 1.90 Å, order 0.49"], "other_bonds_between_the_two": ["Si–Si 2.77 Å, order 0.22"], "charge_on_the_first_reactants_atoms_e": -0.09, "structure_Å": "F 0.00 0.00 0.00; Si 0.92 -1.35 0.01; H 0.71 -1.82 -1.37; H 2.19 -0.80 0.51; F 1.51 -3.05 0.47; Si 0.11 -3.36 1.73; H -0.16 -1.85 1.13; H -0.29 -4.52 0.91; H 1.15 -3.50 2.77; H -1.13 -3.03 2.51"}]}], "rates": {"°C": [100, 200, 300, 400], "log10_rate_constant_cm3_per_molecule_and_s": {"ωB97M-V": [-36.2, -31.2, -28.0, -25.7], "PW6B95-D3(BJ)": [-35.1, -30.4, -27.3, -25.1], "PBE0-D3(BJ)": [-35.2, -30.5, -27.4, -25.1], "r²SCAN-D4": [-35.5, -30.7, -27.5, -25.3], "CCSD(T)": [-38.2, -32.8, -29.3, -26.8], "range": [3.1, 2.4, 2.0, 1.7]}, "ωB97M-V_log10_chance_per_collision": [-26.8, -21.9, -18.7, -16.5], "ωB97M-V_limited_at_300_°C_by": "a saddle", "ωB97M-V_tunnelling_factor_at_the_highest_saddle": [1.0, 1.0, 1.0, 1.0]}, "run_times": ["search over shapes, conformers and spins, with the learned potential OrbMol-v2, 3 runs (5 atoms): 13 to 14 s each on 4 vCPUs (AMD EPYC, Intel Xeon).", "ωB97X-D3(BJ) relaxations and vibrations, and single points in four functionals, in PySCF, 3 runs (5 atoms): 24 to 47 s each on 4 vCPUs (AMD EPYC).", "search for a reaction's path, with the learned potential OrbMol-v2, 2 runs (10 atoms): 151 to 306 s each on 16 vCPUs (AMD EPYC).", "ωB97X-D3(BJ) saddle search and vibrations, and single points in four functionals, in PySCF (10 atoms): 690 s on 8 vCPUs (AMD EPYC).", "CCSD(T) in a triple-zeta basis, and MP2 in that and a quadruple-zeta one, in PySCF (10 atoms): 167 s on 8 vCPUs (AMD EPYC).", "CCSD(T) in a triple-zeta basis, and MP2 in that and a quadruple-zeta one, in PySCF, 3 runs (5 atoms): 18 to 38 s each on 4 vCPUs (AMD EPYC)."]}